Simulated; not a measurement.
{"material": "Fm-3m Cu(110) on P6₃/mmc Zr₂N₂S(10-10)", "family": "metals on semiconductors and insulators", "design": {"substrate": "Zr2N2S", "film": "Cu", "fit": 1}, "method": "One abrupt interface between two stoichiometric slabs in vacuum, at 0 K, with the film strained to the substrate. Indices are on the axes of each space group's standard setting. Each crystal was relaxed beforehand in r²SCAN+rVV10 in VASP. The learned potential PET-MAD ranked its faces and endings, and with D3 chose the arrangement, and but for magnetic metals and some other magnets set the film's thinning and inner displacements and each slab's far face, which DFT holds as they are. r²SCAN+rVV10 in our DFT code (PAW, 480 eV, dipole correction) relaxed up to 6 Å on each side of the interface, and the same atoms of each slab alone, for up to three pairs of endings. The values are those of the pair with the highest work of separation less the cost of its two cuts, which is the potential's less what the bare slabs gain in DFT. Band edges are those of the unstrained bulk crystals in HSE06, plus any spin–orbit shift from r²SCAN in VASP, lined up by the atoms' potentials in each slab's middle, and followed to the interface along any field there.", "check_against_measurements": {"summary": "The barriers were compared with published measurements on 249 pairs, whatever face was measured and with a pair's two barriers related by its measured gap, and were 0.45 eV off for electrons and 0.53 for holes (root mean square), with the largest misses on wide gaps. Their differences between two substrates under one metal beat predicting none, though for electrons only narrowly without the gaps of over 5 eV, but those between two metals on one substrate didn't: they were 0.44 eV off against 0.38, though 70% of those measured at 0.2 eV or more had the right sign. The works were compared with those of 62 pairs, mostly from liquid drops on ceramics or glass and then raised by 28% (the median by which the solid metals' calculated surface energies exceed their liquids' measured surface tensions), and were 0.76 J/m² too high on average, most of all on nitrides, SiC and diamond, and their differences were worse than predicting none (1.04 against 0.54 J/m²). The dipole is unchecked. Where two metals' barriers were calculated to differ by 0.65 eV or more, the measured difference was typically a third of that, so a ranking of metals is the calculation's, and may not hold in real contacts. The 25 electron barriers that were calculated at 0.6 eV or less, with 1.5 eV or more for holes, were 0.5 eV too low on average. About a fifth of the library was added after this comparison: most of its magnets, ordered alloys and semimetals, every crystal of over 24 atoms, and those with Pr, Nd or a noble gas. Eleven electron barriers with those metals, seven of them Cr's, were then 0.77 eV off, or 0.43 without Cr on BN, which was 2.2 eV too low. Three more were stopped unfinished.", "properties": {"electron barrier": {"bar": "missed, with an error in a change of substrate of 0.63 eV, against a bar of 0.40 and 1.31 for predicting no change", "least_change_taken_as_resolved": "0.65 eV"}, "hole barrier": {"bar": "missed, with an error in a change of substrate of 0.80 eV, against a bar of 0.40 and 1.71 for predicting no change", "least_change_taken_as_resolved": "0.8 eV"}}, "failed": {"a barrier's change between two metals on one substrate": "an error of 0.44 eV, against a bar of 0.40 and 0.38 for predicting no change", "work of separation": "an error in a change of 1.04 J/m², against a bar of 0.45 and 0.54 for predicting no change"}}, "known_limit": "Against measurements of liquid metals on crystals with a gap, this method's works of separation did worse than predicting no change. They are those of ideal, clean faces, and can be many times the measured ones, above all on diamond, SiC and nitrides.", "warnings": ["Nothing tests how far the two crystals would react in time, or whether this interface could be grown. Other faces, endings or oxygen contents can give very different values."], "caution": "Some of these results are doubtful; see the notes after them.", "substrate": {"formula": "Zr2N2S", "space_group": "P6_3/mmc", "lattice_lengths_A": [3.612, 3.612, 12.842], "face": "(10-10)", "cells_in_the_ending": 1, "outer_planes_before_relaxing": "S, Zr₂N₂ at 1.0 Å, Zr₂N₂ at 2.1 Å (the cut goes through a plane of S₂, and leaves it partly filled, with S)", "on_the_relaxed_bare_face": "each element's outermost atom lies at a depth of 0.0 Å for S, 1.1 Å for N and 1.2 Å for Zr", "hse06_gap_eV": 1.43, "r2scan_rvv10_gap_without_spin_orbit_coupling_eV": 0.88, "spin_orbit_coupling_included": true, "bare_ionisation_energy_eV": 5.68, "bare_electron_affinity_eV": 4.25}, "film": {"formula": "Cu", "space_group": "Fm-3m", "lattice_lengths_A": [3.569, 3.569, 3.569], "face": "(110)", "cells_in_the_ending": 1, "outer_planes_before_relaxing": "Cu, Cu at 1.3 Å, Cu at 2.5 Å", "note": "The lattice lengths are the unstrained crystal's, and the bare levels the strained film's.", "bare_work_function_eV": 4.48}, "fit": "5 cells of Cu(110) on 1 of Zr₂N₂S(10-10), with [001] along [1-210], in 46.4 Å² and 130 atoms; the film is strained by +1.8% and +1.2% in the plane and −0.8% along its normal", "values": {"electron_barrier_eV": 0.13, "hole_barrier_eV": 1.3, "work_of_separation_J_per_m2": 1.52, "shortest_distance_across_A": 1.99, "interface_dipole_eV": 0.1}, "standard_errors": {"electron_barrier_eV": 0.2, "hole_barrier_eV": 0.2, "interface_dipole_eV": 0.2}, "definitions": {"electron_barrier_eV": "The substrate's conduction edge less the Fermi level.", "hole_barrier_eV": "The Fermi level less the substrate's valence edge.", "work_of_separation_J_per_m2": "The energy to part the interface into two relaxed slabs, with the film still strained.", "shortest_distance_across_A": "The shortest distance between an atom of the substrate and one of the film.", "interface_dipole_eV": "How far joining raises the film's levels against the substrate's, from where a common vacuum level puts them.", "standard_errors": "Rough allowances for tied endings, a field in a slab, charge in r²SCAN's bands or a semimetal's gap on the k-mesh. They aren't statistical, and leave out the method's own error."}, "search": ["the learned potential PET-MAD, with D3's dispersion, relaxed 32 placings, and has a work of separation of 1.75 J/m² for this one", "Zr₂N₂S ends, before relaxing and in one cell of its face, in S, Zr₂N₂ at 1.0 Å, Zr₂N₂ at 2.1 Å (the cut goes through a plane of S₂, and leaves it partly filled, with S)"], "other_endings": [], "bonding": "shortest distance across 1.99 Å (Cu–N, the film's atom first); contacts within 1.17 times their covalent radii and 0.7 Å of both atoms' shortest: Cu–N 4.3 per nm² at 1.99 Å, Cu–S 4.3 per nm² at 2.24 Å, Cu–Zr 4.3 per nm² at 2.71 Å", "structure": {"cell_A": [[3.612, 0.0, 0.0], [0.0, 12.842, 0.0], [0.0, 0.0, 50.4]], "symbols": "S Zr Zr N N Zr Zr N N S S Zr Zr N N Zr Zr N N S S Zr Zr N N Zr Zr N N S S Zr Zr N N Zr Zr N N S S Zr Zr N N Zr Zr N N S S Zr Zr N N Zr Zr N N S S Zr Zr N N Zr Zr N N S S Zr Zr N N Zr Zr N N S Cu Cu Cu Cu Cu Cu Cu Cu Cu Cu Cu Cu Cu Cu Cu Cu Cu Cu Cu Cu Cu Cu Cu Cu Cu Cu Cu Cu Cu Cu Cu Cu Cu Cu Cu Cu Cu Cu Cu Cu Cu Cu Cu Cu Cu Cu Cu Cu Cu Cu", "substrate_atoms": 80, "positions_from_the_learned_potential_A": [[3.61, 9.64, 6.62], [1.8, 11.41, 7.82], [1.8, 7.86, 7.81], [1.8, 5.82, 7.65], [1.8, 0.61, 7.65], [3.61, 1.13, 8.65], [3.61, 5.3, 8.65], [3.6, 7.42, 8.83], [3.61, 11.84, 8.83], [1.8, 9.63, 9.89], [1.8, 3.21, 9.49], [3.61, 11.52, 10.89], [3.61, 7.75, 10.89], [3.61, 5.56, 10.8], [3.61, 0.87, 10.8], [1.81, 1.32, 11.84], [1.8, 5.1, 11.84], [1.8, 7.27, 11.89], [1.8, 11.99, 11.89], [0.0, 9.63, 12.91], [0.0, 3.21, 12.91], [1.81, 11.53, 13.95], [1.81, 7.74, 13.95], [1.81, 5.55, 13.95], [1.81, 0.87, 13.95], [0.0, 1.32, 15.0], [0.0, 5.11, 15.0], [0.0, 7.29, 15.0], [0.0, 11.97, 15.0], [1.81, 9.63, 16.04], [1.81, 3.21, 16.04], [0.0, 11.53, 17.08], [0.0, 7.74, 17.08], [0.0, 5.55, 17.08], [0.0, 0.87, 17.08], [1.81, 1.32, 18.12], [1.81, 5.11, 18.12], [1.81, 7.29, 18.12], [1.81, 11.97, 18.12], [0.0, 9.63, 19.17], [0.0, 3.21, 19.17], [1.81, 11.53, 20.21], [1.81, 7.74, 20.21], [1.81, 5.55, 20.21], [1.81, 0.87, 20.21], [0.0, 1.32, 21.25], [0.0, 5.11, 21.25], [0.0, 7.29, 21.25], [0.0, 11.97, 21.25], [1.81, 9.63, 22.29], [1.81, 3.21, 22.29], [3.61, 11.53, 23.34], [3.61, 7.74, 23.34], [3.61, 5.55, 23.34], [3.61, 0.87, 23.34], [1.81, 1.32, 24.38], [1.81, 5.11, 24.38], [1.81, 7.29, 24.38], [1.81, 11.97, 24.38], [0.0, 9.63, 25.42], [0.0, 3.21, 25.42], [1.8, 11.52, 26.47], [1.81, 7.75, 26.46], [1.81, 5.57, 26.46], [1.81, 0.85, 26.46], [0.0, 1.3, 27.45], [0.0, 5.12, 27.45], [3.61, 7.32, 27.52], [3.61, 11.94, 27.52], [1.8, 9.63, 28.76], [1.83, 3.2, 28.51], [3.6, 11.59, 29.64], [3.61, 7.67, 29.65], [0.03, 5.54, 29.52], [0.03, 0.87, 29.52], [1.83, 1.31, 30.51], [1.83, 5.11, 30.51], [1.79, 7.22, 30.69], [1.79, 12.04, 30.69], [0.08, 3.21, 31.48], [2.82, 10.9, 43.78], [1.01, 9.62, 42.67], [2.82, 10.91, 41.38], [1.01, 9.62, 40.16], [2.82, 10.91, 38.93], [1.01, 9.62, 37.65], [2.82, 10.9, 36.4], [1.05, 9.63, 35.14], [2.88, 10.88, 33.86], [1.05, 9.63, 32.66], [2.82, 0.63, 43.78], [1.01, 12.19, 42.67], [2.82, 0.63, 41.38], [1.01, 12.19, 40.16], [2.82, 0.63, 38.93], [1.01, 12.18, 37.65], [2.82, 0.6, 36.47], [1.0, 12.17, 35.12], [2.77, 0.55, 33.98], [1.13, 12.14, 32.57], [2.82, 3.2, 43.78], [1.01, 1.91, 42.67], [2.82, 3.2, 41.38], [1.01, 1.92, 40.16], [2.82, 3.2, 38.93], [1.01, 1.9, 37.74], [2.82, 3.2, 36.52], [1.0, 1.9, 35.35], [2.75, 3.21, 34.1], [0.92, 1.81, 33.01], [2.82, 5.76, 43.78], [1.01, 4.48, 42.67], [2.82, 5.77, 41.38], [1.01, 4.48, 40.16], [2.82, 5.77, 38.93], [1.01, 4.5, 37.74], [2.82, 5.8, 36.47], [1.0, 4.51, 35.35], [2.77, 5.86, 33.98], [0.92, 4.61, 33.01], [2.82, 8.33, 43.78], [1.01, 7.05, 42.67], [2.82, 8.34, 41.38], [1.01, 7.05, 40.16], [2.82, 8.34, 38.93], [1.01, 7.07, 37.65], [2.82, 8.35, 36.4], [0.99, 7.09, 35.12], [2.88, 8.38, 33.86], [1.13, 7.11, 32.57]], "relaxed_positions_A": [[3.61, 9.64, 6.62], [1.8, 11.41, 7.82], [1.8, 7.86, 7.81], [1.8, 5.82, 7.65], [1.8, 0.61, 7.65], [3.61, 1.13, 8.65], [3.61, 5.3, 8.65], [3.6, 7.42, 8.83], [3.61, 11.84, 8.83], [1.8, 9.63, 9.89], [1.8, 3.21, 9.49], [3.61, 11.52, 10.89], [3.61, 7.75, 10.89], [3.61, 5.56, 10.8], [3.61, 0.87, 10.8], [1.81, 1.32, 11.84], [1.8, 5.1, 11.84], [1.8, 7.27, 11.89], [1.8, 11.99, 11.89], [0.0, 9.63, 12.91], [0.0, 3.21, 12.91], [1.81, 11.53, 13.95], [1.81, 7.74, 13.95], [1.81, 5.55, 13.95], [1.81, 0.87, 13.95], [0.0, 1.32, 15.0], [0.0, 5.11, 15.0], [0.0, 7.29, 15.0], [0.0, 11.97, 15.0], [1.81, 9.63, 16.04], [1.81, 3.21, 16.04], [0.0, 11.53, 17.08], [0.0, 7.74, 17.08], [0.0, 5.55, 17.08], [0.0, 0.87, 17.08], [1.81, 1.32, 18.12], [1.81, 5.11, 18.12], [1.81, 7.29, 18.12], [1.81, 11.97, 18.12], [0.0, 9.63, 19.17], [0.0, 3.21, 19.17], [1.81, 11.53, 20.21], [1.81, 7.74, 20.21], [1.81, 5.55, 20.21], [1.81, 0.87, 20.21], [0.0, 1.32, 21.25], [0.0, 5.11, 21.25], [0.0, 7.29, 21.25], [0.0, 11.97, 21.25], [1.81, 9.63, 22.29], [1.81, 3.21, 22.29], [3.61, 11.53, 23.34], [3.61, 7.74, 23.34], [3.61, 5.55, 23.34], [3.61, 0.87, 23.34], [1.81, 1.32, 24.38], [1.81, 5.11, 24.38], [1.81, 7.29, 24.38], [1.81, 11.97, 24.38], [0.0, 9.63, 25.42], [0.0, 3.21, 25.42], [1.8, 11.52, 26.48], [1.8, 7.74, 26.48], [1.81, 5.57, 26.45], [1.81, 0.85, 26.45], [0.0, 1.3, 27.46], [0.0, 5.12, 27.46], [3.61, 7.31, 27.52], [3.61, 11.95, 27.52], [1.8, 9.63, 28.72], [1.83, 3.21, 28.48], [3.6, 11.59, 29.65], [3.6, 7.67, 29.65], [0.02, 5.54, 29.53], [0.02, 0.88, 29.53], [1.82, 1.3, 30.52], [1.82, 5.12, 30.52], [1.78, 7.22, 30.71], [1.78, 12.04, 30.71], [0.1, 3.21, 31.45], [2.82, 10.9, 43.83], [1.01, 9.62, 42.72], [2.82, 10.91, 41.42], [1.01, 9.63, 40.2], [2.82, 10.91, 38.97], [1.0, 9.63, 37.68], [2.82, 10.91, 36.43], [1.06, 9.63, 35.16], [2.89, 10.89, 33.88], [1.07, 9.63, 32.71], [2.82, 0.63, 43.83], [1.01, 12.19, 42.72], [2.82, 0.64, 41.42], [1.01, 12.19, 40.2], [2.82, 0.64, 38.97], [1.02, 12.18, 37.68], [2.82, 0.61, 36.5], [1.0, 12.17, 35.14], [2.76, 0.57, 33.99], [1.14, 12.14, 32.58], [2.82, 3.2, 43.83], [1.01, 1.92, 42.72], [2.82, 3.21, 41.42], [1.01, 1.92, 40.2], [2.82, 3.2, 38.97], [1.01, 1.91, 37.77], [2.82, 3.2, 36.55], [1.0, 1.9, 35.37], [2.75, 3.21, 34.13], [0.92, 1.83, 33.02], [2.82, 5.77, 43.83], [1.01, 4.49, 42.72], [2.82, 5.77, 41.42], [1.01, 4.49, 40.2], [2.82, 5.77, 38.97], [1.01, 4.5, 37.77], [2.82, 5.8, 36.5], [1.0, 4.51, 35.37], [2.76, 5.85, 33.99], [0.92, 4.59, 33.02], [2.82, 8.34, 43.83], [1.01, 7.05, 42.72], [2.82, 8.34, 41.42], [1.01, 7.06, 40.2], [2.82, 8.34, 38.97], [1.02, 7.07, 37.68], [2.82, 8.35, 36.43], [1.0, 7.09, 35.14], [2.89, 8.37, 33.88], [1.14, 7.12, 32.58]], "largest_force_eV_per_A": 0.026}, "notes_on_the_results": {"warnings": ["Zr₂N₂S's bare levels, and so the dipole, are those of its partly filled plane, and may be far from a real surface's. So may the line-up, where the crystals hardly bond.", "The Fermi level has reached r²SCAN's own conduction band, whose carriers hold it back, so the barriers are less sure. The edges are read just behind the relaxed atoms."]}, "run_times": ["structure search with the learned potential PET-MAD and D3 (130 atoms): 244 s on 16 vCPUs (AMD EPYC).", "r²SCAN+rVV10 potentials and edges of a bulk crystal in our DFT code (10 atoms): 8 s on 16 vCPUs (AMD EPYC).", "HSE06 band edges of a bulk crystal in our DFT code (10 atoms): 9 s on 16 vCPUs (AMD EPYC).", "r²SCAN+rVV10 relaxation of a slab in our DFT code, 3 runs (50 to 130 atoms): 48 to 569 s each on 16 vCPUs (AMD EPYC).", "r²SCAN+rVV10 single point of a slab in our DFT code (130 atoms): 322 s on 60 vCPUs (AMD EPYC).", "r²SCAN+rVV10 single point of a slab in our DFT code, 2 runs (50 to 80 atoms): 56 to 175 s each on 16 vCPUs (AMD EPYC, Intel Xeon)."]}